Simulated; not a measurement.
{"formula": "Np2ONS", "space_group": "P3m1", "property": "effective masses", "method": {"name": "r²SCAN without spin–orbit coupling or phonons, as the bare bands' conductivity masses, averaged over each edge's carriers at 300 K", "program": "The DFT code and BoltzTraP2 26.3.1"}, "notes": ["A carrier's mass is the harmonic mean over directions.", "The distance to the next band is the least at one k-point, among the states within 0.1 eV of the edge.", "A density-of-states mass is that of one band with both spins which would hold as many carriers.", "The moments are held in their order, which a real crystal may have lost at 300 K. Another order, even of nearly the same energy, can halve or double a heavy mass.", "Values are capped at 50 mₑ. A heavier mass is only rough, and the interpolation's noise can make it far too light.", "In reality an actinide's 5f bands are much changed by spin–orbit coupling and by correlation, which are left out, so the figures for any edge that is made of them are only a rough guide.", "Coordinates of k are in the reciprocal axes of the conventional cell.", "The remaining notes are on the crystal's structure and ground state.", "A partly filled 5f shell has several states in r²SCAN, and a calculation can end in one that is up to 0.1 eV per atom above the lowest, with another gap and another ranking of the magnetic orders.", "The ground state's moments on neptunium are the spins alone, without the orbital moments that spin–orbit coupling brings. The real moments on neptunium, and their order, may be quite different, or they may vanish.", "r²SCAN puts the filled 5f levels of neptunium too high and the empty ones too low, so the real gap may be much wider than r²SCAN's.", "The ground state's two gaps alone don't show whether spin–orbit coupling has inverted the bands.", "With spin–orbit coupling a gap in r²SCAN is usually too narrow, unless the bands are inverted, so it needn't be nearer the real one than the gap without.", "r²SCAN can choose the wrong magnetic order, or give one to a crystal that really has none."], "caution": "Some of these results are doubtful; see the notes after them.", "structure": {"cell": {"a": 3.894, "c": 6.658}, "sites": [["Np", "1a", 0, 0, 0], ["Np", "1b", "1/3", "2/3", 0.4307], ["O", "1a", 0, 0, 0.343], ["N", "1b", "1/3", "2/3", 0.0849], ["S", "1c", "2/3", "1/3", 0.7095]], "relaxed_in": "r²SCAN", "starting_structure": "a guess, made by putting other elements into another crystal's structure, and relaxing or resizing it with learned potentials"}, "values": {"electron_mass_mₑ": 12, "electron_masses_by_direction_mₑ": {"in the ab plane": 9.2, "along c": 42}, "electron_density_of_states_mass_mₑ": 13, "effective_density_of_conduction_states_at_300_K_per_cm3": 1.1e+21, "conduction_bottom_at": "near k = (0.36, 0.28, 0)", "distance_to_the_next_conduction_band_of_its_spin_eV": 0.04, "distance_to_the_conduction_bottom_of_the_other_spin_eV": 0.36, "hole_mass_mₑ": 47, "hole_masses_by_direction_mₑ": {"in the ab plane": 36, "along c": "over 50"}, "hole_density_of_states_mass_mₑ": 34, "effective_density_of_valence_states_at_300_K_per_cm3": 5e+21, "valence_top_at": "near k = (0.43, 0.14, 0.5)", "distance_to_the_next_valence_band_of_its_spin_eV": 0.0, "distance_to_the_valence_top_of_the_other_spin_eV": 2.06}, "ground_state": {"method": "r²SCAN", "program": "dft", "energy_above_hull_meV_per_atom": 0, "magnetic_order": "ferromagnetic"}, "notes_on_the_results": {"notes": ["Spin–orbit coupling, which is left out, takes much of r²SCAN's gap, so the real masses may be far from these, and even several times lighter.", "Holes, whose edge lies at a point near k = (0.43, 0.14, 0.5): 36.0 mₑ in the ab plane and 130 along c, with a harmonic mean of 47.3. Their density-of-states mass, that of one band with both spins which would hold as many carriers as all their valleys do, is 34.2 mₑ. At the edge's own wavevector, the next band of its spin lies 0.19 eV lower. Among the states within 0.1 eV of the edge, that vertical distance falls to zero. The other spin's edge lies about 2.06 eV lower.", "HSE06 puts the conduction bottom at K, so the electrons' masses may differ from these.", "HSE06 puts the valence top at A, so the holes' masses may differ from these.", "The gap of these bands, 0.43 eV, is well under HSE06's, 1.15, so their edges may be other states than the real ones, or have other shapes."], "on_the_method": {"known_error": "We have no test on magnets or on bands as narrow as its electrons' and holes', whose masses depend strongly on the functional, and whose real carriers often hop as small polarons."}}, "run_times": {"this_property": ["r²SCAN single point with band energies, 3 runs (5 atoms, 576 k-points, spin-polarised): from 56 s (bands at 85 k-points) to 87 s (bands at 82 k-points) on 4 vCPUs (AMD EPYC), summing to 3.7 min.", "r²SCAN single point with band energies, 2 runs (5 atoms, 576 k-points, bands at 320 k-points, spin-polarised): 29 to 33 s each on 16 vCPUs (AMD EPYC).", "BoltzTraP2, band interpolation and Boltzmann transport (5 atoms, 8 bands, 127 irreducible k-points): 9 s on 4 vCPUs (Intel Xeon).", "Together these used 32 vCPU-minutes."]}}